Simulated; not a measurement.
{"material": "amorphous Ge₃₂Si₇Se₆₁", "family": "chalcogenide glasses", "design": {"Ge": 32, "As": 0, "Sb": 0, "Si": 7, "Ga": 0, "chalcogens": {"Se": 100}}, "nominal_atomic_percent": {"Ge": 32, "Si": 7, "Se": 61.0}, "method": "One small cell of this glass, which a learned potential quenched from the melt. r²SCAN-D3 in the DFT code relaxed the atoms without spin, in a cell whose volume the potential had set, and HSE06 was run on the result. A gap lies between a cell's highest filled and lowest empty levels at Γ. The gap without tail states leaves about four orbitals per hundred atoms out of each band. The formation energy is from the elements' crystals, with no correction. The quench is many orders of magnitude faster than any real melt's, and the glass has no hydrogen or pores, so a deposited film may be denser or lighter. This composition may crystallise or unmix when it is really melted. In tests r²SCAN-D3 lowered the potential's resting cells by 20 to 75 meV/atom, so the potential's structures are approximate.", "check_against_measurements": "None of these values has been checked against measurements.", "atoms_in_the_cell": {"Ge": 26, "Se": 50, "Si": 6}, "shows_crystalline_order": false, "formation_energy_ev_per_atom": -0.226, "r2scan_gap_ev": 1.128, "r2scan_gap_without_tail_states_ev": 1.7, "hse06_gap_ev": 1.62, "hse06_gap_without_tail_states_ev": 2.176, "relaxation": {"converged": true, "steps": 12, "energy_change_ev": -2.544, "largest_force_left_ev_per_angstrom": 0.042}, "structure_from_the_learned_potential": {"cubic_cell_side_angstrom": 13.418, "positions_angstrom": {"Ge": [[2.272, 8.025, 0.724], [12.288, 6.147, 12.79], [2.341, 11.901, 8.823], [9.383, 3.118, 6.492], [8.172, 0.204, 1.954], [10.152, 6.319, 2.132], [3.699, 7.951, 7.573], [10.971, 12.576, 10.24], [3.399, 3.808, 5.64], [7.628, 4.987, 3.753], [0.415, 11.167, 1.328], [2.619, 0.744, 0.801], [11.939, 0.368, 2.413], [0.919, 4.232, 7.543], [7.374, 12.294, 5.222], [4.315, 7.157, 4.471], [5.739, 6.537, 12.035], [11.768, 4.805, 9.709], [5.907, 11.121, 9.065], [8.846, 5.138, 12.367], [7.149, 2.033, 6.671], [11.447, 5.134, 5.355], [12.494, 10.93, 7.48], [1.814, 5.366, 11.686], [3.512, 1.982, 10.622], [13.194, 11.026, 4.428]], "Se": [[3.802, 10.444, 10.514], [7.766, 11.578, 0.81], [11.658, 11.17, 2.5], [0.26, 0.043, 0.462], [5.432, 0.441, 11.054], [7.253, 9.065, 8.973], [1.218, 2.89, 5.613], [3.812, 12.126, 0.425], [5.425, 12.162, 3.815], [10.353, 11.004, 8.415], [8.141, 10.025, 5.389], [1.816, 10.86, 3.226], [13.081, 12.77, 6.033], [4.907, 1.831, 5.622], [12.094, 6.416, 3.486], [12.831, 6.047, 7.102], [8.696, 5.933, 9.962], [9.94, 2.633, 8.828], [0.5, 10.345, 9.275], [3.21, 4.899, 7.789], [5.561, 5.491, 0.897], [13.283, 6.852, 10.748], [10.671, 7.65, 0.206], [6.76, 8.59, 13.01], [9.316, 4.123, 2.154], [4.897, 8.744, 2.765], [10.061, 0.927, 0.583], [2.403, 7.976, 5.529], [7.632, 3.048, 11.813], [11.034, 11.049, 12.248], [3.902, 4.972, 3.638], [3.258, 7.42, 11.877], [9.058, 0.183, 4.158], [8.154, 7.47, 3.045], [4.675, 10.393, 6.896], [5.964, 7.0, 6.284], [7.445, 13.201, 7.431], [3.265, 2.669, 13.012], [6.29, 3.405, 8.44], [0.864, 5.757, 0.659], [11.4, 2.765, 5.275], [9.115, 5.497, 6.003], [6.382, 1.82, 1.847], [12.522, 9.231, 5.799], [8.583, 13.045, 10.812], [2.809, 1.355, 3.066], [0.631, 9.569, 13.048], [0.22, 3.118, 9.476], [11.269, 4.059, 12.232], [1.802, 0.003, 10.845]], "Si": [[5.01, 0.945, 3.454], [6.365, 7.498, 1.513], [3.757, 12.448, 11.602], [8.129, 3.736, 9.72], [6.603, 9.166, 6.81], [9.356, 12.438, 12.836]]}}, "structure_relaxed_by_dft": {"cubic_cell_side_angstrom": 13.418, "positions_angstrom": {"Ge": [[2.14, 8.114, 0.947], [12.6, 5.894, 12.875], [2.364, 11.954, 8.544], [9.585, 3.068, 6.853], [7.95, 0.301, 2.02], [10.329, 6.139, 2.244], [3.49, 8.153, 7.446], [11.045, 12.551, 10.373], [3.4, 3.863, 5.507], [7.864, 4.87, 4.087], [0.158, 11.051, 1.166], [2.385, 0.695, 0.714], [11.711, 0.375, 2.284], [0.981, 4.251, 7.479], [7.372, 12.353, 5.251], [4.407, 7.215, 4.363], [5.826, 6.635, 12.032], [11.796, 4.628, 9.823], [5.875, 11.341, 9.058], [8.938, 4.99, 12.564], [7.254, 2.452, 6.186], [11.611, 5.193, 5.543], [12.401, 10.845, 7.39], [2.259, 5.613, 11.862], [3.128, 2.046, 10.484], [12.904, 11.008, 4.344]], "Se": [[3.725, 10.549, 10.279], [7.463, 11.729, 0.857], [11.428, 11.229, 2.37], [0.025, 13.349, 0.338], [5.182, 0.515, 10.833], [7.135, 9.084, 8.985], [1.13, 3.305, 5.3], [3.551, 12.099, 0.274], [5.439, 12.208, 3.812], [10.393, 11.058, 8.511], [8.072, 10.094, 5.395], [1.495, 10.741, 3.103], [13.065, 12.713, 5.959], [4.42, 1.677, 5.781], [12.256, 6.353, 3.589], [12.97, 6.16, 7.241], [8.825, 5.89, 10.185], [10.115, 2.591, 9.17], [0.777, 10.087, 8.73], [3.293, 4.857, 7.682], [6.014, 5.417, 0.842], [0.154, 6.764, 10.921], [10.994, 7.411, 0.365], [7.234, 8.51, 13.021], [9.501, 3.966, 2.412], [5.197, 8.662, 2.664], [9.824, 0.923, 0.574], [2.38, 7.946, 5.224], [7.582, 3.007, 11.867], [10.837, 10.951, 12.473], [4.346, 4.952, 3.595], [3.498, 7.748, 12.27], [9.103, 0.093, 4.08], [8.459, 7.408, 3.134], [4.6, 10.512, 6.798], [5.827, 7.1, 6.352], [7.282, 0.152, 7.219], [2.713, 2.637, 12.913], [6.524, 3.502, 8.306], [1.132, 5.622, 0.788], [11.587, 2.829, 5.536], [9.357, 5.541, 6.283], [6.249, 2.012, 2.202], [12.081, 9.246, 5.638], [8.552, 12.964, 10.738], [2.571, 1.123, 3.039], [0.526, 9.466, 12.95], [0.275, 2.969, 9.273], [11.509, 3.857, 12.345], [1.594, 13.368, 10.656]], "Si": [[4.768, 0.951, 3.619], [6.748, 7.42, 1.486], [3.587, 12.519, 11.433], [8.195, 3.743, 9.845], [6.512, 9.273, 6.863], [9.132, 12.329, 12.788]]}}, "run_times": ["a learned potential's quench at 0.5 K/ps in LAMMPS, 4 melts to a run, 4 runs (400 atoms): 4,837 to 4,864 s each on 4 vCPUs (AMD EPYC).", "a learned potential's quench of 6 small cells in LAMMPS (82 atoms): 174 s on 4 vCPUs (AMD EPYC).", "r²SCAN-D3 relaxation, 6 runs (79 to 82 atoms): 107 to 469 s each on 16 vCPUs (AMD EPYC, Intel Xeon).", "r²SCAN-D3 single point, 6 runs (79 to 82 atoms): 13 to 22 s each on 16 vCPUs (AMD EPYC, Intel Xeon).", "HSE06 single point, 6 runs (79 to 82 atoms): 36 to 48 s each on 16 vCPUs (AMD EPYC, Intel Xeon)."]}